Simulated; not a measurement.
{"material": "Fd-3m LaRh₂(100) on P4/nmm Ba₂OTe(001)", "family": "metals on semiconductors and insulators", "design": {"substrate": "Ba2OTe", "film": "LaRh2", "fit": 1}, "method": "One abrupt interface between two stoichiometric slabs in vacuum, at 0 K, with the film strained to the substrate. Indices are on the axes of each space group's standard setting. Each crystal was relaxed beforehand in r²SCAN+rVV10 in VASP. The learned potential PET-MAD ranked its faces and endings, and with D3 chose the arrangement, and but for magnetic metals and some other magnets set the film's thinning and inner displacements and each slab's far face, which DFT holds as they are. r²SCAN+rVV10 in our DFT code (PAW, 480 eV, dipole correction) relaxed up to 6 Å on each side of the interface, and the same atoms of each slab alone, for up to three pairs of endings. The values are those of the pair with the highest work of separation less the cost of its two cuts, which is the potential's less what the bare slabs gain in DFT. Band edges are those of the unstrained bulk crystals in HSE06, plus any spin–orbit shift from r²SCAN in VASP, lined up by the atoms' potentials in each slab's middle, and followed to the interface along any field there.", "check_against_measurements": {"summary": "The barriers were compared with published measurements on 249 pairs, whatever face was measured and with a pair's two barriers related by its measured gap, and were 0.45 eV off for electrons and 0.53 for holes (root mean square), with the largest misses on wide gaps. Their differences between two substrates under one metal beat predicting none, though for electrons only narrowly without the gaps of over 5 eV, but those between two metals on one substrate didn't: they were 0.44 eV off against 0.38, though 70% of those measured at 0.2 eV or more had the right sign. The works were compared with those of 62 pairs, mostly from liquid drops on ceramics or glass and then raised by 28% (the median by which the solid metals' calculated surface energies exceed their liquids' measured surface tensions), and were 0.76 J/m² too high on average, most of all on nitrides, SiC and diamond, and their differences were worse than predicting none (1.04 against 0.54 J/m²). The dipole is unchecked. Where two metals' barriers were calculated to differ by 0.65 eV or more, the measured difference was typically a third of that, so a ranking of metals is the calculation's, and may not hold in real contacts. The 25 electron barriers that were calculated at 0.6 eV or less, with 1.5 eV or more for holes, were 0.5 eV too low on average. About a fifth of the library was added after this comparison: most of its magnets, ordered alloys and semimetals, every crystal of over 24 atoms, and those with Pr, Nd or a noble gas. Eleven electron barriers with those metals, seven of them Cr's, were then 0.77 eV off, or 0.43 without Cr on BN, which was 2.2 eV too low. Three more were stopped unfinished.", "properties": {"electron barrier": {"bar": "missed, with an error in a change of substrate of 0.63 eV, against a bar of 0.40 and 1.31 for predicting no change", "least_change_taken_as_resolved": "0.65 eV"}, "hole barrier": {"bar": "missed, with an error in a change of substrate of 0.80 eV, against a bar of 0.40 and 1.71 for predicting no change", "least_change_taken_as_resolved": "0.8 eV"}}, "failed": {"a barrier's change between two metals on one substrate": "an error of 0.44 eV, against a bar of 0.40 and 0.38 for predicting no change", "work of separation": "an error in a change of 1.04 J/m², against a bar of 0.45 and 0.54 for predicting no change"}}, "known_limit": "Against measurements of liquid metals on crystals with a gap, this method's works of separation did worse than predicting no change. They are those of ideal, clean faces, and can be many times the measured ones, above all on diamond, SiC and nitrides.", "warnings": ["Nothing tests how far the two crystals would react in time, or whether this interface could be grown. Other faces, endings or oxygen contents can give very different values."], "substrate": {"formula": "Ba2OTe", "space_group": "P4/nmm", "lattice_lengths_A": [5.042, 5.042, 9.982], "face": "(001)", "cells_in_the_ending": 1, "outer_planes_before_relaxing": "Ba, Te at 0.4 Å, O at 2.4 Å", "on_the_relaxed_bare_face": "each element's outermost atom lies at a depth of 0.0 Å for Ba, 0.3 Å for Te and 2.4 Å for O", "hse06_gap_eV": 2.42, "r2scan_rvv10_gap_without_spin_orbit_coupling_eV": 2.1, "spin_orbit_coupling_included": true, "bare_ionisation_energy_eV": 4.44, "bare_electron_affinity_eV": 2.03}, "film": {"formula": "LaRh2", "space_group": "Fd-3m", "lattice_lengths_A": [7.628, 7.628, 7.628], "face": "(100)", "cells_in_the_ending": 1, "outer_planes_before_relaxing": "Rh₂, La at 1.0 Å, Rh₂ at 1.9 Å, La at 2.9 Å", "on_the_relaxed_bare_face": "each element's outermost atom lies at a depth of 0.0 Å for Rh and 0.4 Å for La", "note": "The lattice lengths are the unstrained crystal's, and the bare levels the strained film's.", "bare_work_function_eV": 4.0}, "fit": "4 cells of LaRh₂(100) on 5 of Ba₂OTe(001), with [01-1] along [120], in 127.1 Å² and 164 atoms; the film is strained by +4.5% and +4.5% in the plane and −6.1% along its normal", "values": {"electron_barrier_eV": 0.35, "hole_barrier_eV": 2.06, "work_of_separation_J_per_m2": 1.06, "shortest_distance_across_A": 2.67, "interface_dipole_eV": 1.62}, "standard_errors": {}, "definitions": {"electron_barrier_eV": "The substrate's conduction edge less the Fermi level.", "hole_barrier_eV": "The Fermi level less the substrate's valence edge.", "work_of_separation_J_per_m2": "The energy to part the interface into two relaxed slabs, with the film still strained.", "shortest_distance_across_A": "The shortest distance between an atom of the substrate and one of the film.", "interface_dipole_eV": "How far joining raises the film's levels against the substrate's, from where a common vacuum level puts them."}, "search": ["the learned potential PET-MAD, with D3's dispersion, relaxed 30 placings of 3 pairs of endings, and has a work of separation of 1.00 J/m² for this one", "Ba₂OTe ends, before relaxing and in one cell of its face, in Ba, Te at 0.4 Å, O at 2.4 Å", "LaRh₂ ends, before relaxing and in one cell of its face, in Rh₂, La at 1.0 Å, Rh₂ at 1.9 Å, La at 2.9 Å"], "other_endings": ["in the same DFT with LaRh₂ ending in Rh, La at 1.0 Å, Rh₂ at 1.9 Å, La at 2.9 Å (the cut goes through a plane of Rh₂, and leaves it partly filled, with Rh), which ranks 0.19 J/m² behind: electron barrier 0.17 eV, hole barrier 2.25 eV, dipole +1.20 eV and work of separation 0.95 J/m², with a bare work function of 3.39 eV for LaRh₂ and Rh–Ba nearest across (its joined cell's furthest atom, of Te, moved 1.95 Å; less sure, for charge in r²SCAN's own bands and a rearranged joined cell)", "in the same DFT with LaRh₂ ending in La, Rh₂ at 1.0 Å, La at 1.9 Å, Rh₂ at 2.9 Å, which ranks 0.23 J/m² behind: electron barrier 0.18 eV, hole barrier 2.24 eV, dipole +0.47 eV and work of separation 0.75 J/m², with a bare work function of 2.67 eV for LaRh₂ and Rh–Te nearest across (its joined cell's furthest atom, of La, moved 2.08 Å; less sure, for charge in r²SCAN's own bands, a rearranged joined cell and a rearranged bare slab)"], "bonding": "shortest distance across 2.67 Å (Rh–Te, the film's atom first); contacts within 1.17 times their covalent radii and 0.7 Å of both atoms' shortest: Rh–Te 4.7 per nm² at 2.67–2.88 Å, Rh–Ba 6.3 per nm² at 2.83–4.14 Å, La–Te 2.4 per nm² at 3.37–3.44 Å, La–Ba 1.6 per nm² at 3.57–3.63 Å", "structure": {"cell_A": [[5.042, 10.083, 0.0], [-10.083, 5.042, 0.0], [0.0, 0.0, 43.2]], "symbols": "Ba Te O Ba Ba O Te Ba Ba Te O Ba Ba O Te Ba Ba Te O Ba Ba O Te Ba Ba Te O Ba Ba O Te Ba Ba Te O Ba Ba O Te Ba Ba Te O Ba Ba O Te Ba Ba Te O Ba Ba O Te Ba Ba Te O Ba Ba O Te Ba Ba Te O Ba Ba O Te Ba Ba Te O Ba Ba O Te Ba La Rh Rh La Rh Rh La Rh Rh La Rh Rh La Rh Rh La Rh Rh La Rh Rh La Rh Rh La Rh Rh La Rh Rh La Rh Rh La Rh Rh La Rh Rh La Rh Rh La Rh Rh La Rh Rh La Rh Rh La Rh Rh La Rh Rh La Rh Rh La Rh Rh La Rh Rh La Rh Rh La Rh Rh La Rh Rh La Rh Rh La Rh Rh La Rh Rh", "substrate_atoms": 80, "positions_from_the_learned_potential_A": [[-5.04, 7.57, 6.52], [-2.52, 5.04, 6.84], [-5.04, 7.57, 8.9], [-5.05, 5.04, 9.8], [-2.53, 7.56, 9.8], [-2.52, 5.04, 10.68], [-5.04, 7.56, 12.76], [-2.52, 5.04, 13.12], [-5.04, 7.56, 16.43], [-2.52, 5.04, 16.79], [-5.04, 7.56, 18.87], [-5.0, 5.06, 19.68], [-2.53, 7.59, 19.79], [-2.53, 4.97, 20.49], [-4.89, 7.65, 22.57], [-2.44, 4.93, 22.97], [-5.04, 12.61, 6.52], [-2.52, 10.09, 6.84], [-5.04, 12.61, 8.9], [-5.05, 10.08, 9.8], [-2.53, 12.6, 9.8], [-2.52, 10.08, 10.68], [-5.04, 12.6, 12.76], [-2.52, 10.08, 13.12], [-5.04, 12.6, 16.43], [-2.52, 10.08, 16.79], [-5.04, 12.6, 18.87], [-5.01, 10.08, 19.73], [-2.52, 12.65, 19.71], [-2.48, 10.18, 20.62], [-5.14, 12.6, 22.93], [-2.55, 10.29, 23.11], [0.0, 2.52, 6.52], [-7.56, 5.04, 6.84], [0.0, 2.53, 8.9], [5.04, 10.08, 9.8], [-7.57, 7.56, 9.8], [-7.56, 5.04, 10.68], [-0.0, 2.52, 12.76], [-7.56, 5.04, 13.12], [-0.0, 2.52, 16.43], [-7.56, 5.04, 16.79], [-0.0, 2.52, 18.87], [4.99, 10.08, 19.84], [-7.56, 7.55, 19.61], [-7.58, 5.07, 20.58], [-0.13, 2.24, 22.92], [-7.38, 5.28, 22.99], [0.0, 7.57, 6.52], [-7.56, 10.09, 6.84], [0.0, 7.57, 8.9], [-0.01, 5.04, 9.8], [2.51, 7.56, 9.8], [2.52, 5.04, 10.68], [-0.0, 7.56, 12.76], [2.52, 5.04, 13.12], [-0.0, 7.56, 16.43], [2.52, 5.04, 16.79], [-0.0, 7.56, 18.87], [-0.05, 5.04, 19.62], [2.52, 7.55, 19.7], [2.48, 5.02, 20.46], [-0.22, 7.49, 22.9], [-7.65, 9.88, 22.86], [-5.04, 2.52, 6.52], [2.52, 10.09, 6.84], [-5.04, 2.53, 8.9], [-0.01, 10.08, 9.8], [-2.53, 2.52, 9.8], [2.52, 10.08, 10.68], [0.0, 12.6, 12.76], [2.52, 10.08, 13.12], [0.0, 12.6, 16.43], [2.52, 10.08, 16.79], [0.0, 12.6, 18.87], [-0.03, 10.07, 19.72], [-2.53, 2.44, 19.77], [2.41, 9.99, 20.7], [-5.02, 2.65, 23.08], [2.29, 9.78, 23.18], [-0.63, 10.13, 36.68], [1.21, 7.5, 35.91], [2.58, 10.24, 35.91], [-1.89, 7.61, 34.96], [0.64, 9.5, 34.26], [3.16, 8.23, 34.26], [0.63, 6.35, 33.25], [0.0, 11.39, 32.44], [-1.25, 8.88, 32.44], [1.9, 8.87, 31.52], [1.9, 5.72, 30.63], [-0.62, 6.98, 30.63], [-0.61, 10.12, 29.7], [1.31, 7.63, 28.83], [2.58, 10.19, 28.79], [-1.91, 7.66, 27.92], [0.8, 9.51, 27.0], [3.23, 8.31, 27.0], [0.73, 6.46, 26.02], [0.02, 11.33, 25.36], [-1.06, 8.76, 25.31], [-3.15, 5.09, 36.68], [-1.31, 2.46, 35.91], [0.06, 5.19, 35.91], [-4.41, 2.57, 34.96], [-1.88, 4.46, 34.26], [0.64, 3.19, 34.26], [-1.89, 1.31, 33.25], [-2.52, 6.34, 32.44], [-3.77, 3.83, 32.44], [-0.62, 3.83, 31.52], [-0.62, 0.68, 30.63], [-3.14, 1.94, 30.63], [-3.16, 5.09, 29.69], [-1.26, 2.59, 28.85], [0.02, 5.16, 28.82], [-4.4, 2.52, 27.9], [-1.92, 4.49, 27.07], [0.65, 3.25, 27.15], [-1.7, 1.72, 25.97], [-2.52, 6.54, 25.52], [-3.94, 3.76, 25.41], [-5.67, 12.65, 36.68], [-3.83, 10.02, 35.91], [-2.46, 12.76, 35.91], [-6.93, 10.13, 34.96], [-4.41, 12.02, 34.26], [-1.88, 10.76, 34.26], [-4.41, 8.87, 33.25], [-5.04, 13.91, 32.44], [-6.29, 11.4, 32.44], [-3.14, 11.39, 31.52], [-3.14, 8.24, 30.63], [-5.66, 9.5, 30.63], [-5.64, 12.7, 29.71], [-3.8, 10.07, 28.79], [-2.52, 12.61, 28.83], [-6.85, 10.19, 28.0], [-4.38, 11.95, 27.03], [-1.91, 10.6, 27.0], [-4.62, 8.56, 25.85], [-4.9, 13.97, 25.29], [-6.16, 11.51, 25.22], [-8.19, 7.61, 36.68], [-6.35, 4.98, 35.91], [-4.98, 7.71, 35.91], [-9.45, 5.09, 34.96], [-6.93, 6.98, 34.26], [-4.4, 5.71, 34.26], [-6.93, 3.83, 33.25], [-7.56, 8.87, 32.44], [-8.81, 6.35, 32.44], [-5.66, 6.35, 31.52], [-5.66, 3.2, 30.63], [-8.18, 4.46, 30.63], [-8.18, 7.62, 29.71], [-6.34, 5.01, 28.81], [-5.06, 7.6, 28.82], [-9.47, 5.12, 27.91], [-7.02, 6.85, 27.06], [-4.48, 5.67, 27.09], [-2.05, 13.62, 26.09], [-7.44, 9.1, 25.62], [-8.93, 6.49, 25.31]], "relaxed_positions_A": [[-5.04, 7.57, 6.52], [-2.52, 5.04, 6.84], [-5.04, 7.57, 8.9], [-5.05, 5.04, 9.8], [-2.53, 7.56, 9.8], [-2.52, 5.04, 10.68], [-5.04, 7.56, 12.76], [-2.52, 5.04, 13.12], [-5.04, 7.56, 16.43], [-2.52, 5.04, 16.79], [-5.04, 7.56, 18.87], [-5.03, 5.06, 19.71], [-2.54, 7.59, 19.8], [-2.56, 4.98, 20.51], [-4.97, 7.65, 22.51], [-2.52, 4.99, 23.01], [-5.04, 12.61, 6.52], [-2.52, 10.09, 6.84], [-5.04, 12.61, 8.9], [-5.05, 10.08, 9.8], [-2.53, 12.6, 9.8], [-2.52, 10.08, 10.68], [-5.04, 12.6, 12.76], [-2.52, 10.08, 13.12], [-5.04, 12.6, 16.43], [-2.52, 10.08, 16.79], [-5.04, 12.6, 18.87], [-5.03, 10.07, 19.75], [-2.53, 12.64, 19.75], [-2.5, 10.17, 20.67], [-5.12, 12.59, 22.99], [-2.57, 10.23, 23.17], [0.0, 2.52, 6.52], [-7.56, 5.04, 6.84], [0.0, 2.53, 8.9], [5.04, 10.08, 9.8], [-7.57, 7.56, 9.8], [-7.56, 5.04, 10.68], [0.0, 2.52, 12.76], [-7.56, 5.04, 13.12], [0.0, 2.52, 16.43], [-7.56, 5.04, 16.79], [0.0, 2.52, 18.87], [4.98, 10.08, 19.87], [-7.57, 7.54, 19.65], [-7.62, 5.05, 20.62], [-0.17, 2.3, 22.82], [-7.44, 5.29, 23.04], [0.0, 7.57, 6.52], [-7.56, 10.09, 6.84], [0.0, 7.57, 8.9], [-0.01, 5.04, 9.8], [2.51, 7.56, 9.8], [2.52, 5.04, 10.68], [0.0, 7.56, 12.76], [2.52, 5.04, 13.12], [0.0, 7.56, 16.43], [2.52, 5.04, 16.79], [0.0, 7.56, 18.87], [-0.07, 5.03, 19.66], [2.5, 7.55, 19.74], [2.47, 5.03, 20.5], [-0.19, 7.48, 22.88], [-7.71, 9.86, 22.92], [-5.04, 2.52, 6.52], [2.52, 10.09, 6.84], [-5.04, 2.53, 8.9], [-0.01, 10.08, 9.8], [-2.53, 2.52, 9.8], [2.52, 10.08, 10.68], [0.0, 12.6, 12.76], [2.52, 10.08, 13.12], [0.0, 12.6, 16.43], [2.52, 10.08, 16.79], [0.0, 12.6, 18.87], [-0.04, 10.07, 19.78], [-2.54, 2.44, 19.81], [2.4, 9.99, 20.75], [-5.07, 2.65, 23.03], [2.29, 9.82, 23.26], [-0.58, 10.13, 36.7], [1.26, 7.51, 35.92], [2.63, 10.24, 35.92], [-1.84, 7.61, 34.97], [0.68, 9.51, 34.27], [3.21, 8.24, 34.27], [0.68, 6.35, 33.26], [0.05, 11.39, 32.45], [-1.2, 8.88, 32.45], [1.95, 8.87, 31.53], [1.95, 5.72, 30.64], [-0.57, 6.98, 30.64], [-0.56, 10.14, 29.7], [1.38, 7.65, 28.82], [2.66, 10.2, 28.77], [-1.9, 7.69, 27.93], [0.82, 9.56, 27.05], [3.29, 8.35, 27.0], [0.81, 6.59, 26.04], [0.01, 11.38, 25.33], [-0.89, 8.77, 25.25], [-3.1, 5.09, 36.7], [-1.26, 2.47, 35.92], [0.11, 5.2, 35.92], [-4.36, 2.57, 34.97], [-1.84, 4.46, 34.27], [0.69, 3.2, 34.27], [-1.84, 1.31, 33.26], [-2.47, 6.35, 32.45], [-3.72, 3.84, 32.45], [-0.57, 3.83, 31.53], [-0.57, 0.68, 30.64], [-3.1, 1.94, 30.64], [-3.11, 5.08, 29.69], [-1.2, 2.61, 28.86], [0.08, 5.21, 28.82], [-4.31, 2.5, 27.89], [-1.86, 4.54, 27.09], [0.7, 3.33, 27.15], [-1.56, 1.87, 25.94], [-2.49, 6.58, 25.53], [-3.85, 3.72, 25.41], [-5.62, 12.65, 36.7], [-3.78, 10.03, 35.92], [-2.41, 12.76, 35.92], [-6.88, 10.13, 34.97], [-4.36, 12.03, 34.27], [-1.83, 10.76, 34.27], [-4.36, 8.87, 33.26], [-4.99, 13.91, 32.45], [-6.24, 11.4, 32.45], [-3.1, 11.39, 31.53], [-3.1, 8.24, 30.64], [-5.62, 9.5, 30.64], [-5.59, 12.7, 29.72], [-3.79, 10.05, 28.75], [-2.49, 12.58, 28.82], [-6.79, 10.17, 28.03], [-4.36, 11.95, 27.0], [-1.84, 10.6, 27.02], [-4.68, 8.31, 25.79], [-4.88, 14.01, 25.27], [-6.2, 11.58, 25.2], [-8.14, 7.61, 36.7], [-6.3, 4.99, 35.92], [-4.93, 7.72, 35.92], [-9.4, 5.09, 34.97], [-6.88, 6.98, 34.27], [-4.35, 5.72, 34.27], [-6.88, 3.83, 33.26], [-7.51, 8.87, 32.45], [-8.76, 6.36, 32.45], [-5.62, 6.35, 31.53], [-5.62, 3.2, 30.64], [-8.14, 4.46, 30.64], [-8.13, 7.62, 29.73], [-6.32, 4.94, 28.76], [-5.04, 7.55, 28.86], [-9.4, 5.14, 27.94], [-7.0, 6.85, 27.09], [-4.46, 5.65, 27.09], [-2.02, 13.53, 26.08], [-7.37, 9.05, 25.61], [-8.91, 6.65, 25.26]], "largest_force_eV_per_A": 0.023}, "run_times": ["structure search with the learned potential PET-MAD and D3 (164 atoms): 267 s on 16 vCPUs (Intel Xeon).", "r²SCAN+rVV10 potentials and edges of a bulk crystal in our DFT code (8 atoms): 6 s on 16 vCPUs (AMD EPYC).", "HSE06 band edges of a bulk crystal in our DFT code (8 atoms): 8 s on 16 vCPUs (AMD EPYC).", "r²SCAN+rVV10 relaxation of a slab in our DFT code, 7 runs (80 to 164 atoms): 63 to 1,231 s each on 16 vCPUs (Intel Xeon).", "r²SCAN+rVV10 single point of a slab in our DFT code, 3 runs (164 atoms): 379 to 410 s each on 60 vCPUs (AMD EPYC, Intel Xeon).", "r²SCAN+rVV10 single point of a slab in our DFT code, 4 runs (80 to 84 atoms): 218 to 370 s each on 16 vCPUs (Intel Xeon)."]}